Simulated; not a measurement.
{"material": "P-3m1 La₂O₃(0001) on R-3m MgCN₂(01-12)", "family": "junctions of semiconductors and insulators", "design": {"substrate": "MgCN2", "film": "La2O3", "fit": 1}, "method": "One abrupt interface between two stoichiometric slabs in vacuum, at 0 K, with the film strained to the substrate. Indices are on the axes of each space group's standard setting. Each crystal was relaxed beforehand in r²SCAN+rVV10 in VASP. The learned potential PET-MAD ranked its faces and endings, and with D3 chose the arrangement, and but for magnetic metals and some other magnets set the film's thinning and inner displacements and each slab's far face, which DFT holds as they are. r²SCAN+rVV10 in our DFT code (PAW, 480 eV, dipole correction) relaxed up to 6 Å on each side of the interface, and the same atoms of each slab alone, for up to three pairs of endings. The values are those of the pair with the highest work of separation less the cost of its two cuts, which is the potential's less what the bare slabs gain in DFT. Band edges are those of the unstrained bulk crystals in HSE06, plus any spin–orbit shift from r²SCAN in VASP, lined up by the atoms' potentials in each slab's middle, and followed to the interface along any field there.", "check_against_measurements": {"summary": "The valence offsets were compared with published measurements on 103 pairs, whatever face was measured, and the conduction offsets on 40, many of them derived from measured gaps. They were 0.91 and 0.93 eV off (root mean square). Half of the valence offsets were within 0.38 eV, but 19 missed by over 1 eV, and the worst by 3.9 eV. Sorted afterwards, those with a face that is said to be made neutral by a partly filled plane, or with a warning of a field, did no better than predicting no change, and those with a gap of over 6 eV were about 1.2 eV off. The work and the dipole are unchecked. About a fifth of the library was added after this comparison: most of its magnets, ordered alloys and semimetals, every crystal of over 24 atoms, and those with Pr, Nd or a noble gas.", "properties": {"valence offset": {"bar": "missed, with a mean error in a change of 0.92 eV, against a bar of 0.35 and 1.76 for predicting no change", "least_change_taken_as_resolved": "0.95 eV"}, "conduction offset": {"bar": "missed, with a mean error in a change of 0.70 eV, against a bar of 0.35 and 1.42 for predicting no change", "least_change_taken_as_resolved": "0.95 eV"}}}, "known_limit": "Our DFT code often warns that a k-mesh, which is shifted off Γ, lacks the crystal's symmetry. For 107 bulk crystals with that warning, the HSE06 gaps were within 0.1 eV of VASP's. Its effect on the slabs is untested.", "warnings": ["Nothing tests how far the two crystals would react in time, or whether this interface could be grown. Other faces, endings or oxygen contents can give very different values."], "substrate": {"formula": "MgCN2", "space_group": "R-3m", "lattice_lengths_A": [3.243, 3.243, 14.116], "face": "(01-12)", "cells_in_the_ending": 1, "outer_planes_before_relaxing": "N, MgC at 0.5 Å, N at 0.9 Å, N at 2.6 Å", "on_the_relaxed_bare_face": "each element's outermost atom lies at a depth of 0.0 Å for N, 0.3 Å for C and 0.5 Å for Mg", "hse06_gap_eV": 5.03, "r2scan_rvv10_gap_without_spin_orbit_coupling_eV": 4.21, "spin_orbit_coupling_included": false, "bare_ionisation_energy_eV": 6.16, "bare_electron_affinity_eV": 1.13}, "film": {"formula": "La2O3", "space_group": "P-3m1", "lattice_lengths_A": [3.924, 3.924, 6.077], "face": "(0001)", "cells_in_the_ending": 1, "outer_planes_before_relaxing": "O, La at 0.7 Å, O at 2.1 Å", "on_the_relaxed_bare_face": "each element's outermost atom lies at a depth of 0.0 Å for O and 0.6 Å for La", "note": "The lattice lengths are the unstrained crystal's, and the bare levels the strained film's.", "hse06_gap_eV": 5.27, "r2scan_rvv10_gap_without_spin_orbit_coupling_eV": 4.18, "spin_orbit_coupling_included": true, "bare_ionisation_energy_eV": 6.4, "bare_electron_affinity_eV": 1.13}, "fit": "5 cells of La₂O₃(0001) on 4 of MgCN₂(01-12), with [1-100] along [2-1-10], in 65.7 Å² and 187 atoms; the film is strained by +3.2% and −4.6% in the plane and +1.3% along its normal", "values": {"valence_offset_eV": -0.9, "conduction_offset_eV": -0.65, "work_of_separation_J_per_m2": 0.87, "shortest_distance_across_A": 2.08, "interface_dipole_eV": -0.65, "alignment": "staggered (type II), with the lower conduction edge in La₂O₃ and the higher valence edge in MgCN₂"}, "standard_errors": {}, "definitions": {"valence_offset_eV": "The film's valence edge less the substrate's.", "conduction_offset_eV": "The film's conduction edge less the substrate's.", "work_of_separation_J_per_m2": "The energy to part the interface into two relaxed slabs, with the film still strained.", "shortest_distance_across_A": "The shortest distance between an atom of the substrate and one of the film.", "interface_dipole_eV": "How far joining raises the film's levels against the substrate's, from where a common vacuum level puts them."}, "search": ["the learned potential PET-MAD, with D3's dispersion, relaxed 32 placings, and has a work of separation of 0.93 J/m² for this one", "MgCN₂ ends, before relaxing and in one cell of its face, in N, MgC at 0.5 Å, N at 0.9 Å, N at 2.6 Å", "La₂O₃ ends, before relaxing and in one cell of its face, in O, La at 0.7 Å, O at 2.1 Å"], "other_endings": [], "bonding": "shortest distance across 2.08 Å (O–Mg, the film's atom first); contacts within 1.17 times their covalent radii and 0.7 Å of both atoms' shortest: O–Mg 4.6 per nm² at 2.08–2.18 Å, La–N 6.1 per nm² at 2.62–3.03 Å, La–C 3.0 per nm² at 3.05–3.07 Å, La–Mg 1.5 per nm² at 3.58 Å", "structure": {"cell_A": [[-6.486, 0.0, 0.0], [-3.243, -10.128, 0.0], [0.0, 0.0, 50.4]], "symbols": "N Mg C N N Mg C N N Mg C N N Mg C N N Mg C N N Mg C N N Mg C N N Mg C N N Mg C N N Mg C N N Mg C N N Mg C N N Mg C N N Mg C N N Mg C N N Mg C N N Mg C N N Mg C N N Mg C N N Mg C N N Mg C N N Mg C N N Mg C N N Mg C N N Mg C N N Mg C N N Mg C N N Mg C N O La O La O O La O La O O La O La O O La O La O O La O La O O La O La O O La O La O O La O La O O La O La O O La O La O O La O La O O La O La O O La O La O O La O La O O La O La O", "substrate_atoms": 112, "positions_from_the_learned_potential_A": [[-4.87, -2.59, 7.66], [-3.24, -1.28, 8.1], [-4.86, -3.75, 7.98], [-4.86, -4.93, 8.35], [-3.24, -1.51, 10.23], [-4.87, -0.12, 10.59], [-6.49, -2.65, 10.64], [-6.49, -3.8, 11.05], [-4.86, -0.48, 12.77], [-6.49, -4.15, 13.23], [-4.86, -1.62, 13.23], [-4.86, -2.76, 13.68], [-3.24, -4.51, 15.38], [-4.86, -3.11, 15.84], [-3.24, -0.58, 15.84], [-6.49, -1.72, 16.29], [-4.86, -3.47, 17.99], [-6.49, -2.08, 18.44], [-4.86, -4.61, 18.44], [-4.86, -0.68, 18.9], [-3.25, -2.42, 20.62], [-4.85, -1.03, 21.03], [-6.47, -3.6, 21.08], [-6.46, -4.75, 21.51], [-4.9, -1.32, 23.24], [-6.47, -5.2, 23.71], [-4.97, -2.5, 23.56], [-5.0, -3.65, 23.92], [-1.62, -2.59, 7.66], [-6.49, -1.28, 8.1], [-1.62, -3.75, 7.98], [-1.62, -4.93, 8.35], [-6.49, -1.51, 10.23], [-1.62, -0.12, 10.59], [-3.24, -2.65, 10.64], [-3.24, -3.8, 11.05], [-1.62, -0.48, 12.77], [-3.24, -4.15, 13.23], [-1.62, -1.62, 13.23], [-1.62, -2.76, 13.68], [-6.49, -4.51, 15.38], [-1.62, -3.11, 15.84], [-6.49, -0.58, 15.84], [-3.24, -1.72, 16.29], [-1.62, -3.47, 17.99], [-3.24, -2.08, 18.44], [-1.62, -4.61, 18.44], [-1.62, -0.68, 18.9], [-6.49, -2.46, 20.65], [-1.64, -1.05, 21.05], [-3.26, -3.56, 21.06], [-3.27, -4.7, 21.51], [-1.6, -1.34, 23.29], [-3.25, -4.9, 23.72], [-1.54, -2.52, 23.65], [-1.51, -3.68, 23.99], [-4.87, -7.65, 7.66], [-3.24, -6.35, 8.1], [-4.86, -8.81, 7.98], [-4.86, -10.0, 8.35], [-3.24, -6.57, 10.23], [-4.87, -5.18, 10.59], [-6.49, -7.72, 10.64], [-6.49, -8.87, 11.05], [-4.86, -5.55, 12.77], [-6.49, -9.22, 13.23], [-4.86, -6.69, 13.23], [-4.86, -7.82, 13.68], [-3.24, -9.57, 15.38], [-4.86, -8.18, 15.84], [-3.24, -5.65, 15.84], [-6.49, -6.79, 16.29], [-4.86, -8.53, 17.99], [-6.49, -7.14, 18.44], [-4.86, -9.67, 18.44], [-4.86, -5.75, 18.9], [-3.24, -7.47, 20.6], [-4.86, -6.1, 21.06], [-6.47, -8.63, 21.1], [-6.47, -9.76, 21.56], [-4.77, -6.53, 23.4], [-3.26, -0.02, 23.77], [-4.77, -7.66, 23.85], [-4.78, -8.79, 24.33], [-8.11, -7.65, 7.66], [-6.49, -6.35, 8.1], [-8.11, -8.81, 7.98], [-8.11, -10.0, 8.35], [-6.49, -6.57, 10.23], [-8.11, -5.18, 10.59], [-3.24, -7.72, 10.64], [-3.24, -8.87, 11.05], [-8.11, -5.55, 12.77], [-3.24, -9.22, 13.23], [-8.11, -6.69, 13.23], [-8.11, -7.82, 13.68], [-6.49, -9.57, 15.38], [-8.11, -8.18, 15.84], [-6.49, -5.65, 15.84], [-3.24, -6.79, 16.29], [-8.11, -8.53, 17.99], [-3.24, -7.14, 18.44], [-8.11, -9.67, 18.44], [-8.11, -5.75, 18.9], [-6.48, -7.5, 20.64], [-8.11, -6.06, 21.03], [-3.25, -8.61, 21.0], [-3.26, -9.77, 21.41], [-8.17, -6.41, 23.18], [-3.24, -10.08, 23.45], [-8.18, -7.56, 23.57], [-8.17, -8.7, 24.02], [-1.66, -4.24, 42.74], [-7.15, -6.26, 42.11], [-5.87, -4.24, 40.54], [-1.44, -4.24, 39.02], [-6.94, -6.26, 38.34], [-1.41, -4.24, 36.58], [-6.9, -6.26, 35.91], [-5.76, -4.24, 34.39], [-1.38, -4.24, 32.86], [-6.88, -6.26, 32.2], [-7.78, -4.21, 30.47], [-6.89, -6.26, 29.75], [-5.51, -4.29, 28.09], [-7.71, -4.18, 26.64], [-6.62, -6.05, 25.75], [-4.9, -6.26, 42.74], [-3.9, -8.29, 42.11], [-2.63, -6.26, 40.54], [-4.68, -6.26, 39.02], [-3.69, -8.29, 38.34], [-4.65, -6.26, 36.58], [-3.66, -8.29, 35.91], [-2.52, -6.27, 34.39], [-4.62, -6.26, 32.86], [-3.63, -8.29, 32.2], [-4.59, -6.28, 30.36], [-3.63, -8.28, 29.69], [-2.29, -5.8, 28.25], [-4.47, -6.21, 26.82], [-3.29, -8.3, 27.13], [-1.66, -0.18, 42.74], [-7.15, -2.21, 42.11], [-5.87, -0.18, 40.54], [-1.44, -0.18, 39.02], [-6.94, -2.21, 38.34], [-1.41, -0.18, 36.58], [-6.9, -2.21, 35.91], [-5.76, -0.19, 34.39], [-1.38, -0.18, 32.86], [-6.88, -2.21, 32.2], [-1.35, -0.17, 30.35], [-6.8, -2.2, 29.75], [-5.52, -0.66, 28.25], [-1.24, -0.23, 26.8], [-6.69, -2.05, 26.08], [-8.14, -8.29, 42.74], [-3.9, -0.18, 42.11], [-5.87, -8.29, 40.54], [-7.93, -8.29, 39.02], [-3.69, -0.18, 38.34], [-7.89, -8.29, 36.58], [-3.66, -0.18, 35.91], [-5.76, -8.29, 34.39], [-7.87, -8.29, 32.86], [-3.63, -0.19, 32.2], [-7.92, -8.29, 30.41], [-3.66, -0.21, 29.73], [-5.95, -8.28, 28.2], [-7.59, -8.23, 26.52], [-3.43, -0.29, 25.84], [-4.9, -2.21, 42.74], [-3.9, -4.23, 42.11], [-2.63, -2.21, 40.54], [-4.68, -2.21, 39.02], [-3.69, -4.24, 38.34], [-4.65, -2.21, 36.58], [-3.66, -4.23, 35.91], [-2.52, -2.22, 34.39], [-4.62, -2.21, 32.86], [-3.63, -4.24, 32.2], [-4.57, -2.23, 30.5], [-3.55, -4.22, 29.76], [-2.44, -2.17, 28.15], [-4.49, -2.26, 26.57], [-3.33, -4.65, 25.78]], "relaxed_positions_A": [[-4.87, -2.59, 7.66], [-3.24, -1.28, 8.1], [-4.86, -3.75, 7.98], [-4.86, -4.93, 8.35], [-3.24, -1.51, 10.23], [-4.87, -0.12, 10.59], [-6.49, -2.65, 10.64], [-6.49, -3.8, 11.05], [-4.86, -0.48, 12.77], [-6.49, -4.15, 13.23], [-4.86, -1.62, 13.23], [-4.86, -2.76, 13.68], [-3.24, -4.51, 15.38], [-4.86, -3.11, 15.84], [-3.24, -0.58, 15.84], [-6.49, -1.72, 16.29], [-4.86, -3.47, 17.99], [-6.49, -2.08, 18.44], [-4.86, -4.61, 18.44], [-4.86, -0.68, 18.9], [-3.25, -2.42, 20.62], [-4.85, -1.03, 21.05], [-6.48, -3.6, 21.07], [-6.47, -4.74, 21.49], [-4.9, -1.29, 23.25], [-6.48, -5.19, 23.73], [-4.97, -2.49, 23.56], [-5.0, -3.64, 23.92], [-1.62, -2.59, 7.66], [-6.49, -1.28, 8.1], [-1.62, -3.75, 7.98], [-1.62, -4.93, 8.35], [-6.49, -1.51, 10.23], [-1.62, -0.12, 10.59], [-3.24, -2.65, 10.64], [-3.24, -3.8, 11.05], [-1.62, -0.48, 12.77], [-3.24, -4.15, 13.23], [-1.62, -1.62, 13.23], [-1.62, -2.76, 13.68], [-6.49, -4.51, 15.38], [-1.62, -3.11, 15.84], [-6.49, -0.58, 15.84], [-3.24, -1.72, 16.29], [-1.62, -3.47, 17.99], [-3.24, -2.08, 18.44], [-1.62, -4.61, 18.44], [-1.62, -0.68, 18.9], [-6.49, -2.45, 20.64], [-1.64, -1.05, 21.07], [-3.26, -3.56, 21.06], [-3.27, -4.69, 21.5], [-1.6, -1.32, 23.29], [-3.26, -4.88, 23.73], [-1.55, -2.5, 23.64], [-1.52, -3.66, 23.98], [-4.87, -7.65, 7.66], [-3.24, -6.35, 8.1], [-4.86, -8.81, 7.98], [-4.86, -10.0, 8.35], [-3.24, -6.57, 10.23], [-4.87, -5.18, 10.59], [-6.49, -7.72, 10.64], [-6.49, -8.87, 11.05], [-4.86, -5.55, 12.77], [-6.49, -9.22, 13.23], [-4.86, -6.69, 13.23], [-4.86, -7.82, 13.68], [-3.24, -9.57, 15.38], [-4.86, -8.18, 15.84], [-3.24, -5.65, 15.84], [-6.49, -6.79, 16.29], [-4.86, -8.53, 17.99], [-6.49, -7.14, 18.44], [-4.86, -9.67, 18.44], [-4.86, -5.75, 18.9], [-3.24, -7.46, 20.59], [-4.86, -6.1, 21.08], [-6.48, -8.63, 21.09], [-6.47, -9.76, 21.55], [-4.79, -6.5, 23.34], [-3.26, 0.01, 23.79], [-4.79, -7.64, 23.81], [-4.81, -8.76, 24.29], [-8.11, -7.65, 7.66], [-6.49, -6.35, 8.1], [-8.11, -8.81, 7.98], [-8.11, -10.0, 8.35], [-6.49, -6.57, 10.23], [-8.11, -5.18, 10.59], [-3.24, -7.72, 10.64], [-3.24, -8.87, 11.05], [-8.11, -5.55, 12.77], [-3.24, -9.22, 13.23], [-8.11, -6.69, 13.23], [-8.11, -7.82, 13.68], [-6.49, -9.57, 15.38], [-8.11, -8.18, 15.84], [-6.49, -5.65, 15.84], [-3.24, -6.79, 16.29], [-8.11, -8.53, 17.99], [-3.24, -7.14, 18.44], [-8.11, -9.67, 18.44], [-8.11, -5.75, 18.9], [-6.48, -7.49, 20.63], [-8.11, -6.06, 21.05], [-3.25, -8.61, 21.0], [-3.26, -9.76, 21.41], [-8.19, -6.39, 23.19], [-3.25, -10.05, 23.46], [-8.18, -7.55, 23.58], [-8.16, -8.69, 24.01], [-1.62, -4.22, 42.74], [-7.11, -6.24, 42.1], [-5.83, -4.22, 40.53], [-1.4, -4.22, 39.01], [-6.89, -6.24, 38.33], [-1.37, -4.22, 36.57], [-6.86, -6.24, 35.9], [-5.72, -4.22, 34.38], [-1.34, -4.22, 32.85], [-6.84, -6.24, 32.19], [-7.75, -4.19, 30.44], [-6.84, -6.24, 29.74], [-5.51, -4.22, 28.08], [-7.71, -4.14, 26.64], [-6.59, -6.03, 25.74], [-4.86, -6.24, 42.74], [-3.86, -8.27, 42.1], [-2.59, -6.24, 40.53], [-4.64, -6.24, 39.01], [-3.65, -8.27, 38.33], [-4.61, -6.24, 36.57], [-3.62, -8.27, 35.9], [-2.48, -6.25, 34.38], [-4.58, -6.24, 32.85], [-3.59, -8.27, 32.19], [-4.55, -6.26, 30.31], [-3.58, -8.27, 29.67], [-2.25, -5.84, 28.23], [-4.45, -6.21, 26.84], [-3.27, -8.28, 27.01], [-1.62, -0.17, 42.74], [-7.11, -2.19, 42.1], [-5.83, -0.17, 40.53], [-1.4, -0.17, 39.01], [-6.89, -2.19, 38.33], [-1.37, -0.17, 36.57], [-6.86, -2.19, 35.9], [-5.72, -0.17, 34.38], [-1.34, -0.16, 32.85], [-6.84, -2.19, 32.19], [-1.3, -0.15, 30.29], [-6.74, -2.19, 29.73], [-5.49, -0.58, 28.23], [-1.23, -0.19, 26.82], [-6.69, -2.02, 26.08], [-8.1, -8.27, 42.74], [-3.86, -0.16, 42.1], [-5.83, -8.27, 40.53], [-7.89, -8.27, 39.01], [-3.65, -0.17, 38.33], [-7.85, -8.27, 36.57], [-3.62, -0.16, 35.9], [-5.72, -8.27, 34.38], [-7.82, -8.27, 32.85], [-3.59, -0.17, 32.19], [-7.87, -8.27, 30.39], [-3.61, -0.19, 29.71], [-5.88, -8.25, 28.18], [-7.56, -8.2, 26.52], [-3.42, -0.26, 25.85], [-4.86, -2.19, 42.74], [-3.86, -4.21, 42.1], [-2.59, -2.19, 40.53], [-4.64, -2.19, 39.01], [-3.65, -4.22, 38.33], [-4.61, -2.19, 36.57], [-3.62, -4.21, 35.9], [-2.48, -2.2, 34.38], [-4.58, -2.19, 32.85], [-3.59, -4.22, 32.19], [-4.54, -2.21, 30.47], [-3.5, -4.19, 29.74], [-2.43, -2.22, 28.13], [-4.48, -2.25, 26.56], [-3.34, -4.62, 25.79]], "largest_force_eV_per_A": 0.082}, "run_times": ["structure search with the learned potential PET-MAD and D3 (187 atoms): 557 s on 16 vCPUs (AMD EPYC).", "r²SCAN+rVV10 potentials and edges of a bulk crystal in our DFT code, 2 runs (4 to 5 atoms): 4 to 6 s each on 16 vCPUs (AMD EPYC).", "HSE06 band edges of a bulk crystal in our DFT code, 2 runs (4 to 5 atoms): 6 to 7 s each on 16 vCPUs (AMD EPYC).", "r²SCAN+rVV10 relaxation of a slab in our DFT code, 3 runs (75 to 187 atoms): 73 to 1,243 s each on 16 vCPUs (AMD EPYC, Intel Xeon).", "r²SCAN+rVV10 single point of a slab in our DFT code, 3 runs (75 to 187 atoms): 44 to 270 s each on 16 vCPUs (AMD EPYC, Intel Xeon)."]}